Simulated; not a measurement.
{"material": "Pm-3m SrMg(100) on I-4 Cu₂ZnSnSe₄(100)", "family": "metals on semiconductors and insulators", "design": {"substrate": "Cu2ZnSnSe4", "film": "SrMg", "fit": 1}, "method": "One abrupt interface between two stoichiometric slabs in vacuum, at 0 K, with the film strained to the substrate. Indices are on the axes of each space group's standard setting. Each crystal was relaxed beforehand in r²SCAN+rVV10 in VASP. The learned potential PET-MAD ranked its faces and endings, and with D3 chose the arrangement, and but for magnetic metals and some other magnets set the film's thinning and inner displacements and each slab's far face, which DFT holds as they are. r²SCAN+rVV10 in our DFT code (PAW, 480 eV, dipole correction) relaxed up to 6 Å on each side of the interface, and the same atoms of each slab alone, for up to three pairs of endings. The values are those of the pair with the highest work of separation less the cost of its two cuts, which is the potential's less what the bare slabs gain in DFT. Band edges are those of the unstrained bulk crystals in HSE06, plus any spin–orbit shift from r²SCAN in VASP, lined up by the atoms' potentials in each slab's middle, and followed to the interface along any field there.", "check_against_measurements": {"summary": "The barriers were compared with published measurements on 249 pairs, whatever face was measured and with a pair's two barriers related by its measured gap, and were 0.45 eV off for electrons and 0.53 for holes (root mean square), with the largest misses on wide gaps. Their differences between two substrates under one metal beat predicting none, though for electrons only narrowly without the gaps of over 5 eV, but those between two metals on one substrate didn't: they were 0.44 eV off against 0.38, though 70% of those measured at 0.2 eV or more had the right sign. The works were compared with those of 62 pairs, mostly from liquid drops on ceramics or glass and then raised by 28% (the median by which the solid metals' calculated surface energies exceed their liquids' measured surface tensions), and were 0.76 J/m² too high on average, most of all on nitrides, SiC and diamond, and their differences were worse than predicting none (1.04 against 0.54 J/m²). The dipole is unchecked. Where two metals' barriers were calculated to differ by 0.65 eV or more, the measured difference was typically a third of that, so a ranking of metals is the calculation's, and may not hold in real contacts. The 25 electron barriers that were calculated at 0.6 eV or less, with 1.5 eV or more for holes, were 0.5 eV too low on average. About a fifth of the library was added after this comparison: most of its magnets, ordered alloys and semimetals, every crystal of over 24 atoms, and those with Pr, Nd or a noble gas. Eleven electron barriers with those metals, seven of them Cr's, were then 0.77 eV off, or 0.43 without Cr on BN, which was 2.2 eV too low. Three more were stopped unfinished.", "properties": {"electron barrier": {"bar": "missed, with an error in a change of substrate of 0.63 eV, against a bar of 0.40 and 1.31 for predicting no change", "least_change_taken_as_resolved": "0.65 eV"}, "hole barrier": {"bar": "missed, with an error in a change of substrate of 0.80 eV, against a bar of 0.40 and 1.71 for predicting no change", "least_change_taken_as_resolved": "0.8 eV"}}, "failed": {"a barrier's change between two metals on one substrate": "an error of 0.44 eV, against a bar of 0.40 and 0.38 for predicting no change", "work of separation": "an error in a change of 1.04 J/m², against a bar of 0.45 and 0.54 for predicting no change"}}, "warnings": ["Nothing tests how far the two crystals would react in time, or whether this interface could be grown. Other faces, endings or oxygen contents can give very different values."], "caution": "Some of these results are doubtful; see the notes after them.", "substrate": {"formula": "Cu2ZnSnSe4", "space_group": "I-4", "lattice_lengths_A": [5.678, 5.678, 11.33], "face": "(100)", "cells_in_the_ending": 1, "outer_planes_before_relaxing": "Se₂, Cu₂ZnSn at 1.5 Å, Se₄ at 2.9 Å (the cut goes through a plane of Se₄, and leaves it partly filled, with Se₂)", "on_the_relaxed_bare_face": "each element's outermost atom lies at a depth of 0.0 Å for Se, 1.4 Å for Sn, 1.8 Å for Cu and 1.9 Å for Zn", "hse06_gap_eV": 0.76, "r2scan_rvv10_gap_without_spin_orbit_coupling_eV": 0.08, "spin_orbit_coupling_included": true, "bare_ionisation_energy_eV": 6.0, "bare_electron_affinity_eV": 5.24}, "film": {"formula": "SrMg", "space_group": "Pm-3m", "lattice_lengths_A": [4.179, 4.179, 4.179], "face": "(100)", "cells_in_the_ending": 1, "outer_planes_before_relaxing": "Mg, Sr at 2.1 Å", "on_the_relaxed_bare_face": "each element's outermost atom lies at a depth of 0.0 Å for Mg and 2.3 Å for Sr", "note": "The lattice lengths are the unstrained crystal's, and the bare levels the strained film's.", "bare_work_function_eV": 3.26}, "fit": "4 cells of SrMg(100) on 1 of Cu₂ZnSnSe₄(100), with [011] along [010], in 64.3 Å² and 88 atoms; the film is strained by −3.9% and −4.1% in the plane and +5.1% along its normal", "values": {"electron_barrier_eV": 0.18, "hole_barrier_eV": 0.58, "work_of_separation_J_per_m2": 2.99, "shortest_distance_across_A": 2.55, "interface_dipole_eV": -2.16}, "standard_errors": {"electron_barrier_eV": 0.2, "hole_barrier_eV": 0.2, "interface_dipole_eV": 0.2}, "definitions": {"electron_barrier_eV": "The substrate's conduction edge less the Fermi level.", "hole_barrier_eV": "The Fermi level less the substrate's valence edge.", "work_of_separation_J_per_m2": "The energy to part the interface into two relaxed slabs, with the film still strained.", "shortest_distance_across_A": "The shortest distance between an atom of the substrate and one of the film.", "interface_dipole_eV": "How far joining raises the film's levels against the substrate's, from where a common vacuum level puts them.", "standard_errors": "Rough allowances for tied endings, a field in a slab, charge in r²SCAN's bands or a semimetal's gap on the k-mesh. They aren't statistical, and leave out the method's own error."}, "search": ["the learned potential PET-MAD, with D3's dispersion, relaxed 32 placings of 4 pairs of endings, and has a work of separation of 1.93 J/m² for this one", "Cu₂ZnSnSe₄ ends, before relaxing and in one cell of its face, in Se₂, Cu₂ZnSn at 1.5 Å, Se₄ at 2.9 Å (the cut goes through a plane of Se₄, and leaves it partly filled, with Se₂)", "SrMg ends, before relaxing and in one cell of its face, in Mg, Sr at 2.1 Å"], "other_endings": ["in the same DFT with SrMg ending in Sr, Mg at 2.1 Å, which ranks 0.54 J/m² behind: electron barrier 0.07 eV, hole barrier 0.69 eV, dipole −2.57 eV and work of separation 2.46 J/m², with a bare work function of 2.74 eV for SrMg and Mg–Se nearest across (its joined cell's furthest atom, of Se, moved 2.94 Å; less sure, for charge in r²SCAN's own bands, a rearranged joined cell and the start of a reaction or of mixing)", "in the same DFT with Cu₂ZnSnSe₄ ending in another arrangement of the same planes and SrMg ending in Sr, Mg at 2.1 Å, which ranks 0.79 J/m² behind: electron barrier −0.31 eV, hole barrier 1.08 eV, dipole −1.46 eV and work of separation 2.24 J/m², with a bare ionisation energy of 5.28 eV for Cu₂ZnSnSe₄, a bare work function of 2.74 eV for SrMg and Mg–Se nearest across (its joined cell's furthest atom, of Sn, moved 0.99 Å; less sure, for charge in r²SCAN's own bands, a negative barrier and the start of a reaction or of mixing)"], "bonding": "shortest distance across 2.55 Å (Mg–Se, the film's atom first); contacts within 1.17 times their covalent radii and 0.7 Å of both atoms' shortest: Mg–Se 17.1 per nm² at 2.55–2.94 Å, Mg–Cu 7.8 per nm² at 2.62–2.89 Å, Mg–Zn 3.1 per nm² at 2.66–2.77 Å, Sr–Se 12.4 per nm² at 2.86–3.15 Å, Mg–Sn 3.1 per nm² at 3.06–3.08 Å, Sr–Cu 1.6 per nm² at 3.12 Å, Sr–Sn 6.2 per nm² at 3.32–3.46 Å", "structure": {"cell_A": [[5.678, 0.0, 0.0], [0.0, 11.33, 0.0], [0.0, 0.0, 48.0]], "symbols": "Se Se Cu Cu Zn Sn Se Se Se Se Cu Cu Zn Sn Se Se Se Se Cu Cu Zn Sn Se Se Se Se Cu Cu Zn Sn Se Se Se Se Cu Cu Zn Sn Se Se Se Se Cu Cu Zn Sn Se Se Se Se Cu Cu Zn Sn Se Se Se Se Cu Cu Zn Sn Se Se Sr Mg Sr Mg Sr Mg Sr Mg Sr Mg Sr Mg Sr Mg Sr Mg Sr Mg Sr Mg Sr Mg Sr Mg", "substrate_atoms": 64, "positions_from_the_learned_potential_A": [[4.4, 1.29, 6.85], [1.31, 4.44, 6.77], [2.57, 5.01, 8.56], [0.0, 8.5, 9.47], [3.07, 0.71, 8.62], [0.04, 2.94, 8.23], [1.52, 6.89, 9.77], [4.14, 10.08, 9.81], [4.23, 4.24, 9.97], [1.34, 1.43, 10.0], [5.63, 11.25, 11.3], [2.82, 2.81, 11.3], [5.68, 5.66, 11.31], [2.82, 8.48, 11.35], [4.21, 1.36, 12.65], [1.52, 4.31, 12.7], [1.32, 9.97, 12.8], [4.31, 7.02, 12.85], [2.84, 5.67, 14.17], [0.0, 8.5, 14.17], [2.84, 11.33, 14.17], [0.0, 2.83, 14.17], [1.37, 7.02, 15.49], [4.36, 9.97, 15.54], [4.16, 4.31, 15.64], [1.47, 1.36, 15.69], [0.0, 0.0, 17.01], [2.84, 2.83, 17.01], [0.0, 5.67, 17.01], [2.84, 8.5, 17.01], [4.21, 1.36, 18.33], [1.52, 4.31, 18.38], [1.32, 9.97, 18.48], [4.31, 7.02, 18.53], [2.84, 5.67, 19.85], [0.0, 8.5, 19.85], [2.84, 0.0, 19.85], [0.0, 2.83, 19.85], [1.37, 7.02, 21.17], [4.36, 9.97, 21.21], [4.16, 4.31, 21.32], [1.47, 1.36, 21.37], [0.0, 0.0, 22.69], [2.84, 2.83, 22.69], [0.0, 5.67, 22.69], [2.84, 8.5, 22.69], [4.21, 1.36, 24.01], [1.52, 4.31, 24.05], [1.34, 9.98, 24.21], [4.33, 7.05, 24.22], [2.78, 5.75, 25.47], [0.01, 8.51, 25.56], [2.95, 11.26, 25.52], [5.67, 2.84, 25.53], [1.3, 6.96, 26.89], [4.38, 9.9, 27.08], [4.13, 4.43, 26.97], [1.61, 1.4, 27.01], [5.32, 0.64, 28.19], [3.49, 2.39, 28.17], [0.18, 5.42, 28.55], [2.3, 8.75, 28.49], [1.0, 0.61, 30.53], [3.93, 6.95, 29.75], [2.46, 2.79, 41.23], [5.3, 2.79, 39.05], [2.46, 2.8, 36.85], [5.27, 3.01, 34.6], [2.42, 2.63, 32.4], [5.35, 2.86, 29.87], [2.46, 8.46, 41.23], [5.3, 8.46, 39.05], [2.46, 8.46, 36.85], [5.36, 8.28, 34.56], [2.58, 8.64, 32.11], [5.36, 9.4, 30.01], [5.3, 5.63, 41.23], [2.46, 5.63, 39.05], [5.3, 5.63, 36.85], [2.5, 5.67, 34.49], [5.39, 5.67, 32.03], [2.63, 4.63, 29.48], [5.3, 11.29, 41.23], [2.46, 11.29, 39.05], [5.3, 11.3, 36.85], [2.42, 11.24, 34.85], [5.22, 11.28, 32.93], [3.32, 0.25, 29.67]], "relaxed_positions_A": [[4.4, 1.29, 6.85], [1.31, 4.44, 6.77], [2.57, 5.01, 8.56], [0.0, 8.5, 9.47], [3.07, 0.71, 8.62], [0.04, 2.94, 8.23], [1.52, 6.89, 9.77], [4.14, 10.08, 9.81], [4.23, 4.24, 9.97], [1.34, 1.43, 10.0], [5.63, 11.25, 11.3], [2.82, 2.81, 11.3], [5.68, 5.66, 11.31], [2.82, 8.48, 11.35], [4.21, 1.36, 12.65], [1.52, 4.31, 12.7], [1.32, 9.97, 12.8], [4.31, 7.02, 12.85], [2.84, 5.67, 14.17], [0.0, 8.5, 14.17], [2.84, 11.33, 14.17], [0.0, 2.83, 14.17], [1.37, 7.02, 15.49], [4.36, 9.97, 15.54], [4.16, 4.31, 15.64], [1.47, 1.36, 15.69], [0.0, 0.0, 17.01], [2.84, 2.83, 17.01], [0.0, 5.67, 17.01], [2.84, 8.5, 17.01], [4.21, 1.36, 18.33], [1.52, 4.31, 18.38], [1.32, 9.97, 18.48], [4.31, 7.02, 18.53], [2.84, 5.67, 19.85], [0.0, 8.5, 19.85], [2.84, 0.0, 19.85], [0.0, 2.83, 19.85], [1.37, 7.02, 21.17], [4.36, 9.97, 21.21], [4.16, 4.31, 21.32], [1.47, 1.36, 21.37], [0.0, 0.0, 22.69], [2.84, 2.83, 22.69], [0.0, 5.67, 22.69], [2.84, 8.5, 22.69], [4.21, 1.36, 24.01], [1.52, 4.31, 24.05], [1.37, 10.01, 24.16], [4.31, 7.02, 24.21], [2.56, 5.87, 25.49], [0.19, 8.38, 25.44], [2.98, 11.28, 25.53], [5.77, 2.72, 25.65], [1.6, 7.34, 27.16], [4.53, 9.92, 26.77], [4.3, 4.89, 27.06], [2.06, 0.84, 27.78], [5.66, -0.2, 28.6], [3.76, 1.25, 29.52], [1.03, 5.02, 27.8], [-0.37, 9.11, 30.12], [2.51, 0.52, 31.6], [2.69, 5.84, 30.99], [2.6, 3.29, 40.91], [5.44, 3.29, 38.74], [2.61, 3.29, 36.54], [5.48, 3.38, 34.45], [2.65, 3.29, 32.47], [5.9, 2.53, 28.7], [2.6, 8.96, 40.91], [5.44, 8.96, 38.74], [2.61, 8.96, 36.54], [5.42, 8.88, 34.23], [2.55, 8.84, 31.95], [4.49, 7.45, 27.65], [5.44, 6.12, 40.91], [2.61, 6.12, 38.74], [5.45, 6.13, 36.54], [2.63, 6.21, 34.35], [5.51, 6.12, 31.72], [3.07, 3.84, 29.03], [5.44, 11.79, 40.91], [2.61, 11.79, 38.74], [5.45, 11.79, 36.54], [2.57, 11.68, 34.34], [5.37, 11.82, 32.08], [2.48, -1.65, 28.53]], "largest_force_eV_per_A": 0.035}, "notes_on_the_results": {"known_limit": "Against measurements of liquid metals on crystals with a gap, this method's works of separation did worse than predicting no change. They are those of ideal, clean faces, and can be many times the measured ones, above all on diamond, SiC and nitrides. Our DFT code often warns that a k-mesh, which is shifted off Γ, lacks the crystal's symmetry. For 107 bulk crystals with that warning, the HSE06 gaps were within 0.1 eV of VASP's. Its effect on the slabs is untested. ", "warnings": ["Cu₂ZnSnSe₄'s bare levels, and so the dipole, are those of its partly filled plane, and may be far from a real surface's. So may the line-up, where the crystals hardly bond.", "r²SCAN all but closes Cu₂ZnSnSe₄'s gap, so its edges are less sure.", "The Fermi level has reached r²SCAN's own conduction band, whose carriers hold it back, so the barriers are less sure. The edges are read just behind the relaxed atoms.", "The joined cell has rearranged, moving an atom of Sn in Cu₂ZnSnSe₄ by 3.7 Å and an atom of Mg in SrMg by 2.9 Å, and another search could end elsewhere.", "The crystals have begun to react or mix, and the values include that. These atoms have lost at least half of their shortest bonds to their own crystal, and are bonded to the other: 1 Sn of Cu₂ZnSnSe₄ (from Se to Mg), 1 Se of Cu₂ZnSnSe₄ (from Sn to Mg), 1 Se of Cu₂ZnSnSe₄ (from Zn to Mg), 1 Mg of SrMg (from Sr to Cu) and 3 Mg of SrMg (from Sr to Se).", "Alone, the slab of SrMg has rearranged, moving an atom of Mg by 1.8 Å. Its bare levels are that slab's, and the work is measured against it."]}, "run_times": ["structure search with the learned potential PET-MAD and D3 (88 atoms): 285 s on 16 vCPUs (AMD EPYC).", "r²SCAN+rVV10 potentials and edges of a bulk crystal in our DFT code (8 atoms): 9 s on 16 vCPUs (AMD EPYC).", "HSE06 band edges of a bulk crystal in our DFT code (8 atoms): 23 s on 16 vCPUs (Intel Xeon).", "r²SCAN+rVV10 relaxation of a slab in our DFT code, 6 runs (24 to 88 atoms): 42 to 734 s each on 16 vCPUs (Intel Xeon).", "r²SCAN+rVV10 single point of a slab in our DFT code, 6 runs (24 to 88 atoms): 33 to 560 s each on 16 vCPUs (Intel Xeon).", "r²SCAN+rVV10 relaxation of a slab in our DFT code (24 atoms): 87 s on 16 vCPUs (Intel Xeon).", "r²SCAN+rVV10 single point of a slab in our DFT code (24 atoms): 59 s on 16 vCPUs (Intel Xeon).", "r²SCAN+rVV10 relaxation of a slab in our DFT code (88 atoms): 3,678 s on 16 vCPUs (Intel Xeon)."]}